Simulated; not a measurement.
{"formula": "BaAl2P2", "space_group": "P2_1/c", "property": "lattice thermal conductivity", "of": {"temperature_K": 300}, "method": {"name": "the phonons' Boltzmann equation with three-phonon, four-phonon and isotope scattering, and wave-like tunnelling between branches, on forces from r²SCAN", "program": "The DFT code, phono3py 4.13 and FourPhonon 1.3, with our own scripts for the force constants", "known_error": "In our test of r²SCAN near 300 K on 44 crystals that are bonded in three dimensions, it lay typically 13% above single crystals' measured values and 50% above polycrystals', and one in ten was off by a factor of 2."}, "notes": ["The crystal is taken as perfectly ordered, and any mixing of its elements on one kind of site, as in a solid solution, would usually lower the conductivity, and greatly if their masses differ widely.", "The conductivity is a mean over directions, for the perfect lattice as it is at 0 K, whether or not that survives to this temperature.", "The force constants were fitted to the forces in 70 randomly displaced supercells, with Born charges found by perturbation theory with r²SCAN.", "The strongest bonds set the cubic forces' share, which says little of a loosely held atom.", "The carriers' medians are weighted by the heat that each mode carries, and that of the free path needn't be the product of the other two. These medians follow whichever modes still carry the heat, so more scattering can raise them.", "Branches are counted from the lowest at each wavevector.", "The phonons' mesh has 343 wavevectors, and a listed mode's share of the heat is that of all its equivalent wavevectors together. The modes nearest Γ also stand for the longer waves that the mesh misses, so their shares, and those of the lowest frequencies, depend on the mesh.", "Tunnelling between branches is in the conductivity, and is left out of the shares of the heat and of the medians.", "Wavevectors q are in the reciprocal axes of the conventional cell.", "The remaining notes are on the crystal's structure and ground state.", "The gap in r²SCAN is typically 20 to 30% too narrow, by our tests."], "caution": "The crystal's structure or ground state is in some doubt; see the notes after the results.", "values": {"conductivity_W_per_m_K": 3.3, "conductivity_by_axis_W_per_m_K": {"a": 3.0, "b": 3.2, "c": 3.7}, "principal_conductivities_W_per_m_K": [2.9, 3.2, 3.7], "isotopically_pure_conductivity_W_per_m_K": 3.3, "conductivity_in_100_nm_grains_W_per_m_K": 1.9, "conductivity_by_axis_within_one_100_nm_grain_W_per_m_K": {"a": 1.5, "b": 2.0, "c": 2.1}, "frequency_below_which_heat_is_carried_in_100_nm_grains_cm-1": {"50%": 47, "90%": 188}, "percent_of_heat_by_the_lowest_three_branches_in_100_nm_grains": 64, "lattice_thermal_diffusivity_mm2_per_s": 2.2, "isochoric_heat_capacity_MJ_per_m3_K": 1.51, "heat_carriers": {"median_free_path_nm": 91, "median_speed_km_per_s": 2.7, "median_lifetime_ps": 25, "percent_of_heat_capacity_that_carries_half_the_heat": 0.43}, "frequency_below_which_heat_is_carried_cm-1": {"50%": 37, "90%": 142}, "percent_of_heat_by_frequency_cm-1": {"0 to 25": 20, "25 to 50": 53, "50 to 75": 10, "75 to 100": 3, "100 to 125": 3, "125 to 150": 1, "150 to 175": 3, "175 to 200": 2, "200 to 225": 2, "over 225": 4}, "percent_of_heat_by_branch": {"1": 29, "2": 26, "3": 25, "4": 1, "5": 1, "6": 0, "7 to 60": 18}, "modes_that_carry_the_most_heat": [{"branch": 3, "at": "q = (1/7, 0, 0)", "equivalent_wavevectors": 2, "frequency_cm-1": 33, "speed_km_per_s": 4.5, "lifetime_ps": 83, "percent_of_heat": 5.4}, {"branch": 3, "at": "q = (0, 0, 1/7)", "equivalent_wavevectors": 2, "frequency_cm-1": 34, "speed_km_per_s": 4.5, "lifetime_ps": 62, "percent_of_heat": 4.0}, {"branch": 3, "at": "q = (0, 1/7, 0)", "equivalent_wavevectors": 2, "frequency_cm-1": 23, "speed_km_per_s": 4.6, "lifetime_ps": 83, "percent_of_heat": 3.6}, {"branch": 3, "at": "q = (1/7, 1/7, 0)", "equivalent_wavevectors": 4, "frequency_cm-1": 42, "speed_km_per_s": 4.5, "lifetime_ps": 25, "percent_of_heat": 2.5}, {"branch": 1, "at": "q = (1/7, 1/7, 0)", "equivalent_wavevectors": 4, "frequency_cm-1": 22, "speed_km_per_s": 2.5, "lifetime_ps": 80, "percent_of_heat": 2.5}, {"branch": 2, "at": "q = (1/7, 0, −1/7)", "equivalent_wavevectors": 2, "frequency_cm-1": 22, "speed_km_per_s": 2.8, "lifetime_ps": 100, "percent_of_heat": 2.5}, {"branch": 3, "at": "q = (0, 1/7, 1/7)", "equivalent_wavevectors": 4, "frequency_cm-1": 44, "speed_km_per_s": 4.5, "lifetime_ps": 23, "percent_of_heat": 2.4}, {"branch": 2, "at": "q = (0, 1/7, 1/7)", "equivalent_wavevectors": 4, "frequency_cm-1": 28, "speed_km_per_s": 3.5, "lifetime_ps": 36, "percent_of_heat": 2.3}], "heat_capacity_weighted_anharmonic_linewidth_percent_of_frequency": 1.3, "cubic_forces_at_classical_thermal_displacements_percent_of_harmonic": 19, "four_phonon_percent_of_heat_carrying_phonons_scattering": 4, "tunnelling_percent_of_conductivity": 5}, "structure": {"cell": {"a": 7.476, "b": 9.712, "c": 7.412, "beta": 115.18}, "sites": [["Ba", "4e", 0.0818, 0.0985, 0.2741], ["Al", "4e", 0.4373, 0.7131, 0.8788], ["Al", "4e", 0.4428, 0.0057, 0.769], ["P", "4e", 0.2388, 0.6797, 0.0613], ["P", "4e", 0.298, 0.1179, 0.9655]], "relaxed_in": "r²SCAN", "starting_structure": "a guess, made by putting other elements into another crystal's structure, and relaxing or resizing it with learned potentials"}, "ground_state": {"method": "r²SCAN", "program": "dft", "energy_above_hull_meV_per_atom": 19, "magnetic_order": "none"}, "notes_on_the_results": {"notes": ["The direction of the lowest principal value lies 5° from the normal to b and c.", "The conductivity would be 4% higher without four-phonon scattering, and unchanged in the relaxation-time approximation.", "Our own correction for the longest sound waves, which phono3py's mesh samples poorly, gives 18% of the conductivity.", "The grains' walls are taken to scatter every phonon. The conductivity in grains includes 0.15 W/(m K) of tunnelling, which was calculated again with the walls' scattering added to the modes' widths. The values by axis within one grain include tunnelling.", "Tunnelling isn't calculated again for the mean values without four-phonon scattering and with one isotope of each element, but is held at 0.15 W/(m K).", "By the fitted force constants, the lowest optical mode at Γ is 58 cm⁻¹, with 87% of its kinetic energy on Ba; and the lowest mode of the waves that double the cell, at q = (0, 1/2, 0), is 44 cm⁻¹, with 69% of its kinetic energy on Ba, 17% on P and 14% on Al. A mode can be low because its atoms are heavy, so these shares needn't show which atom is held most loosely.", "A separate calculation of its harmonic spectrum, by frozen waves, found no imaginary mode at its own wavevectors.", "The remaining notes are on the crystal's structure and ground state.", "Learned potentials relaxed some other structures of this formula and put them higher, and DFT didn't calculate them, so one may still be lower."]}, "run_times": {"this_property": ["Drawing of randomly displaced supercells: 1 s on 4 vCPUs (Intel Xeon).", "r²SCAN single point, 74 runs: from 6 s (60 atoms, 4 k-points) to 26 s (100 atoms, 2×2×2 k-mesh) on 16 vCPUs (AMD EPYC), summing to 17 min.", "r²SCAN DFPT permittivity and Born charges with their ground state (20 atoms, 48 k-points, further k-points of its own for the field's response): 56 s on 16 vCPUs (AMD EPYC).", "phono3py and FourPhonon, phonon Boltzmann transport with three-phonon scattering and randomly sampled four-phonon processes, after a fit of force constants to given forces (20 atoms, 343 three-phonon q-points): 5.4 min on 16 vCPUs (AMD EPYC).", "Together these used 6.1 vCPU-hours."]}}